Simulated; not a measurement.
{"property": "local vibrational modes of a defect", "host": "silicon", "formula": "Si", "defect": "Pd on a site of Si paired with an interstitial H", "symbol": "Pd_Si–H_i", "charge": "+1", "space_group_of_the_host": "Fd-3m", "series": ["Local modes of an interstitial H paired with another defect, in silicon", "Local modes of Pd_Si–H_i in silicon, by charge", "Local modes of Pd_Si–H_i(+1) across hosts"], "method": "Every value is calculated by DFT, and not measured, in the plane-wave PAW program VASP 6.6.1, and is in the meta-GGA r²SCAN unless it's under another method's name. The cell has 216 sites, on the lattice of r²SCAN in our DFT code, with one mean-value k-point, a cutoff of 500 eV and the PAW files H_GW, Pd_sv_GW and Si. Its charge has a uniform background, and its forces no correction for that. Each run began with a rough one in PBEsol, from neutral atoms, whose mismatch in charge can set off a BRMIX warning there. The form and spin that it starts from were the lowest at this charge in HSE06, in a search of many sites, shapes and spins in our DFT code, on an earlier build, in which this charge is stable for some Fermi levels. That leaves out states whose carrier spreads into the host's bands. Such a search misses a lower form in about 4% of cases. r²SCAN relaxed that start, and moved the light atom (H#1) by ±0.02 Å along three axes. The other force constants began as the perfect supercell's in r²SCAN, with guessed springs for new bonds. Those that a local mode needs were then calculated, by further moves along it, until at least 95% of it lay along calculated moves. That analysis is by our own code. To compare methods, r²SCAN, the screened hybrid HSE06 and the GGAs PBEsol and RPBE were each set to relax the defect in a cell of 64 sites with one k-point, and to move it there along the highest of those modes, up to three (only the highest of a degenerate set), allowing for a small change in their shape. All keep that one lattice. Each method's own would change its values. A stretch's anharmonic levels solve Schrödinger's equation on r²SCAN's curve along that mode alone. That leaves out its coupling to bends, rotation and the neighbours' own motion, which matters most for H between two atoms or in a strong hydrogen bond. There is no dispersion term, spin–orbit coupling, temperature or zero-point expansion of the lattice.", "lab_check": "For modes of H, r²SCAN passed a check against 43 measured lines, mostly stretches, in Si, Ge, III–V and II–VI compounds and oxides. Taking the anharmonic fundamental where one is given, it was 3.3% off on average and 12% at worst, and its changes between defects in one host were 15% off, with the right sign in all 61 that were over 3%. Ten of those stretches have only a harmonic value, which was 5% too high on average. With the same anharmonic shifts, HSE06 was about 4% off (mostly too high), PBEsol 6% (mostly too low) and RPBE 3%. Over both H and heavier atoms, 45 isotope shifts were 4.6% off. Most of the measured lines were read in abstracts, reviews and tables, and no mode in a gap of the host's bands was among them.", "known_error": "In four defects in silicon, a 2×2×2 k-mesh changed the local modes in this cell by at most 1.3%. But it changed the two of H beside Pt by 6% and 25%, and H beside Ag didn't converge on it, so a defect with a deep level and a soft bond can be much further off. Harder PAW files at 950 eV changed 115 defects' modes by 0.5% on average and 7% at most. Moving every atom changed three defects' by at most 0.2%. A mode near a band's edge can count as local in one cell and not in another, and one can be missed if it's weakly localised, above all in a gap, or if it lies mostly on a displaced neighbour. Under 1,000 cm⁻¹ HSE06's values, which come from its forces, are now and then rough. ", "definitions": "A local mode here lies outside the perfect crystal's phonon bands (over 1% above their top, or in a gap and 2.5% clear of them), and has at least 30% of its kinetic energy on the light atoms and their neighbours. The defect's other atoms may have modes of their own, which are given apart, and only where they were calculated and lie over 2% above the bands. The point group is that of the atoms within about 3 Å of the defect, to 0.05 Å. Modes that it makes degenerate are given as one, at their mean, since the cell's shape and its k-points can split them, and can lower the point group too. Wavenumbers are harmonic unless they're called anharmonic, and are for each element's commonest isotope. Whether a mode shows in infrared absorption or Raman scattering isn't calculated. A light atom's force constants and own wavenumbers are with every other atom held, along its three principal axes, and aren't lines of a spectrum. Its quartiles are those of the wavenumbers among which its kinetic energy along that axis is shared once all atoms move. Inside the host's bands these are rough, since they rest mostly on the perfect crystal's force constants, and are no sharp lines. A small v is a vacancy.", "structure_in_r²SCAN": {"shape": "One Pd lies on a 4-fold site of Si, with 1 H at 1.70 Å and 4 Si at 2.33 to 2.48 Å. One H lies between the sites, with 1 Si at 1.63 Å and 1 Pd at 1.70 Å. Those two atoms are 1.70 Å apart.", "point_group": "Cs", "atoms_Å": {"H#1": "0.000 0.000 0.000", "Si#2": "-1.544 -0.375 0.374", "Pd#3": "-0.376 1.169 -1.171"}, "largest_force_left_eV/Å": 0.009}, "electrons_in_r²SCAN": {"net_spin_μB": 0, "least_gap_within_one_spin_at_the_k_point_eV": 0.69, "energies_of_other_net_spins_above_it_unrelaxed_with_64_sites_and_one_k_point_eV": {"2 μB": 0.96}}, "top_of_the_host's_phonon_bands_in_r²SCAN": "519 cm⁻¹, from the force constants of a perfect cell of 216 sites.", "local_modes": [{"r²SCAN_wavenumber_cm⁻¹": 1550, "degeneracy": 1, "lies": "199% above the host's phonon bands", "motion": "It mainly stretches Pd#3–H#1.", "shares_of_its_kinetic_energy": {"H#1": 0.99}, "moves_for_a_longest_of_1": {"H#1": "0.44 -0.63 0.64"}, "changes_of_bonds_with_those_moves": {"H#1–Si#2": 0.13, "H#1–Pd#3": 0.98}, "direction_of_H#1's_move": "9° from a ⟨111⟩ direction", "isotopes_in_r²SCAN": [{"change": "D in place of H at H#1", "wavenumber_cm⁻¹": 1101, "shift_cm⁻¹": -449.0, "ratio_of_H's_to_D's": 1.408}], "by_method_with_64_sites_and_one_k_point_cm⁻¹": {"r²SCAN": 1487, "HSE06": 1526, "PBEsol": 1486, "RPBE": 1448}, "methods'_range_as_%_of_their_mean": 5.3}, {"r²SCAN_wavenumber_cm⁻¹": 1351, "degeneracy": 1, "lies": "160% above the host's phonon bands", "motion": "It mainly stretches Si#2–H#1.", "shares_of_its_kinetic_energy": {"H#1": 0.96, "Si#2": 0.04}, "moves_for_a_longest_of_1": {"H#1": "0.89 0.32 -0.32"}, "changes_of_bonds_with_those_moves": {"H#1–Si#2": 1.03, "H#1–Pd#3": -0.24}, "direction_of_H#1's_move": "27° from a ⟨100⟩ direction", "isotopes_in_r²SCAN": [{"change": "D in place of H at H#1", "wavenumber_cm⁻¹": 975, "shift_cm⁻¹": -375.4, "ratio_of_H's_to_D's": 1.385}, {"change": "³⁰Si in place of ²⁸Si at Si#2", "wavenumber_cm⁻¹": 1349, "shift_cm⁻¹": -1.7}], "anharmonic_in_r²SCAN": {"fundamental_cm⁻¹": 1220, "change_from_the_harmonic_%": -9.7, "first_overtone_cm⁻¹": 2329, "fundamental_with_D_cm⁻¹": 905, "ratio_of_H's_to_D's": 1.348, "change_in_Si#2–H#1_in_Å_and_energy_in_eV": ["-0.404 1.268", "-0.202 0.207", "0.000 0.000", "0.202 0.091", "0.404 0.259", "0.606 0.437", "0.808 0.623"], "notes": ["Of the terms that are left out, the neighbours' giving way to its mean pull would by itself lower it by roughly 2%."]}, "note": "In a cell of 64 sites with one k-point it changed its shape, or by over 6%, so its value is less sure, and the methods aren't compared on it."}], "light_atoms_in_r²SCAN": [{"atom": "H#1", "neighbours_Å": {"Si#2": 1.633, "Pd#3": 1.696}, "angle_between_them_°": 96, "principal_axes": [{"axis": "0.42 -0.64 0.64", "force_constant_eV/Å²": 8.84, "own_wavenumber_cm⁻¹": 1544, "quartiles_cm⁻¹": [1550, 1550, 1550]}, {"axis": "-0.91 -0.30 0.30", "force_constant_eV/Å²": 6.5, "own_wavenumber_cm⁻¹": 1324, "quartiles_cm⁻¹": [1350, 1350, 1350]}, {"axis": "0.00 0.71 0.71", "force_constant_eV/Å²": 0.5, "own_wavenumber_cm⁻¹": 369, "quartiles_cm⁻¹": [330, 360, 390]}], "harmonic_zero_point_energy_saved_by_D_meV": 58}], "bonds_by_method_with_64_sites_and_one_k_point_Å": {"H#1–Si#2": {"r²SCAN": 1.608, "HSE06": 1.608, "PBEsol": 1.653, "RPBE": 1.626}}, "host_crystal": {"primitive_cell_Å": ["0.0000 2.7221 -2.7221", "-2.7221 -2.7221 0.0000", "0.0000 2.7221 2.7221"], "supercell_matrices": {"216 sites": [[-3, -6, -3], [-3, 0, 3], [-3, 0, -3]], "64 sites": [[-2, -4, -2], [-2, 0, 2], [-2, 0, -2]]}}, "run_times": ["r²SCAN relaxation, force constants and local modes, in VASP, in the main cell (217 atoms): 4,069 s on 32 vCPUs (AMD EPYC).", "r²SCAN relaxation and displacements, in VASP, in the small cell (65 atoms): 239 s on 16 vCPUs (AMD EPYC).", "HSE06 relaxation and displacements, in VASP, in the small cell (65 atoms): 912 s on 16 vCPUs (Intel Xeon).", "PBEsol relaxation and displacements, in VASP, in the small cell (65 atoms): 211 s on 16 vCPUs (Intel Xeon).", "RPBE relaxation and displacements, in VASP, in the small cell (65 atoms): 92 s on 16 vCPUs (Intel Xeon).", "r²SCAN single point at another spin, in VASP, in the small cell (65 atoms): 93 s on 16 vCPUs (AMD EPYC)."]}